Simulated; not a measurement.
{"material": "P6₃/mcm Sc₅Ge₃(10-10) on Pmc2₁ AlInN₂(100) [wurtzite (11-20)]", "family": "metals on semiconductors and insulators", "design": {"substrate": "AlInN2", "film": "Sc5Ge3", "fit": 1}, "method": "One abrupt interface between two stoichiometric slabs in vacuum, at 0 K, with the film strained to the substrate. Indices are on the axes of each space group's standard setting. Each crystal was relaxed beforehand in r²SCAN+rVV10 in VASP. The learned potential PET-MAD ranked its faces and endings, and with D3 chose the arrangement, and but for magnetic metals and some other magnets set the film's thinning and inner displacements and each slab's far face, which DFT holds as they are. r²SCAN+rVV10 in our DFT code (PAW, 480 eV, dipole correction) relaxed up to 6 Å on each side of the interface, and the same atoms of each slab alone, for up to three pairs of endings. The values are those of the pair with the highest work of separation less the cost of its two cuts, which is the potential's less what the bare slabs gain in DFT. Band edges are those of the unstrained bulk crystals in HSE06, plus any spin–orbit shift from r²SCAN in VASP, lined up by the atoms' potentials in each slab's middle, and followed to the interface along any field there.", "check_against_measurements": {"summary": "The barriers were compared with published measurements on 249 pairs, whatever face was measured and with a pair's two barriers related by its measured gap, and were 0.45 eV off for electrons and 0.53 for holes (root mean square), with the largest misses on wide gaps. Their differences between two substrates under one metal beat predicting none, though for electrons only narrowly without the gaps of over 5 eV, but those between two metals on one substrate didn't: they were 0.44 eV off against 0.38, though 70% of those measured at 0.2 eV or more had the right sign. The works were compared with those of 62 pairs, mostly from liquid drops on ceramics or glass and then raised by 28% (the median by which the solid metals' calculated surface energies exceed their liquids' measured surface tensions), and were 0.76 J/m² too high on average, most of all on nitrides, SiC and diamond, and their differences were worse than predicting none (1.04 against 0.54 J/m²). The dipole is unchecked. Where two metals' barriers were calculated to differ by 0.65 eV or more, the measured difference was typically a third of that, so a ranking of metals is the calculation's, and may not hold in real contacts. The 25 electron barriers that were calculated at 0.6 eV or less, with 1.5 eV or more for holes, were 0.5 eV too low on average. About a fifth of the library was added after this comparison: most of its magnets, ordered alloys and semimetals, every crystal of over 24 atoms, and those with Pr, Nd or a noble gas. Eleven electron barriers with those metals, seven of them Cr's, were then 0.77 eV off, or 0.43 without Cr on BN, which was 2.2 eV too low. Three more were stopped unfinished.", "properties": {"electron barrier": {"bar": "missed, with an error in a change of substrate of 0.63 eV, against a bar of 0.40 and 1.31 for predicting no change", "least_change_taken_as_resolved": "0.65 eV"}, "hole barrier": {"bar": "missed, with an error in a change of substrate of 0.80 eV, against a bar of 0.40 and 1.71 for predicting no change", "least_change_taken_as_resolved": "0.8 eV"}}, "failed": {"a barrier's change between two metals on one substrate": "an error of 0.44 eV, against a bar of 0.40 and 0.38 for predicting no change", "work of separation": "an error in a change of 1.04 J/m², against a bar of 0.45 and 0.54 for predicting no change"}}, "known_limit": "Against measurements of liquid metals on crystals with a gap, this method's works of separation did worse than predicting no change. They are those of ideal, clean faces, and can be many times the measured ones, above all on diamond, SiC and nitrides.", "warnings": ["Under this face, AlInN₂'s ordered cell has planes with unlike shares of In and Al, where a random alloy's are alike. So its bare levels and the values belong to this ordering and ending, and needn't be the alloy's.", "AlInN₂ is a small ordered cell, which stands for a crystal whose mixed atoms are usually disordered. Its gap and band edges may differ from a random one's by a few tenths of an eV.", "Nothing tests how far the two crystals would react in time, or whether this interface could be grown. Other faces, endings or oxygen contents can give very different values."], "substrate": {"formula": "AlInN2", "space_group": "Pmc2_1", "lattice_lengths_A": [3.288, 5.762, 5.368], "face": "(100)", "cells_in_the_ending": 1, "outer_planes_before_relaxing": "In₂N₂, Al₂N₂ at 1.6 Å", "on_the_relaxed_bare_face": "each element's outermost atom lies at a depth of 0.0 Å for N, 0.0 Å for In and 1.6 Å for Al", "hse06_gap_eV": 2.51, "r2scan_rvv10_gap_without_spin_orbit_coupling_eV": 1.75, "spin_orbit_coupling_included": true, "bare_ionisation_energy_eV": 5.72, "bare_electron_affinity_eV": 3.2}, "film": {"formula": "Sc5Ge3", "space_group": "P6_3/mcm", "lattice_lengths_A": [7.926, 7.926, 5.889], "face": "(10-10)", "cells_in_the_ending": 1, "outer_planes_before_relaxing": "Sc₂, Sc₂ at 0.6 Å, Ge₂ at 1.0 Å, Ge₂ at 2.5 Å", "on_the_relaxed_bare_face": "each element's outermost atom lies at a depth of 0.0 Å for Sc and 0.6 Å for Ge", "note": "The lattice lengths are the unstrained crystal's, and the bare levels the strained film's.", "bare_work_function_eV": 3.18}, "fit": "2 cells of Sc₅Ge₃(10-10) on 3 of AlInN₂(100), with [0001] along [010], in 92.8 Å² and 208 atoms; the film is strained by +1.6% and −2.1% in the plane and +0.1% along its normal", "values": {"electron_barrier_eV": 0.44, "hole_barrier_eV": 2.08, "work_of_separation_J_per_m2": 3.1, "shortest_distance_across_A": 2.01, "interface_dipole_eV": -0.45}, "standard_errors": {}, "definitions": {"electron_barrier_eV": "The substrate's conduction edge less the Fermi level.", "hole_barrier_eV": "The Fermi level less the substrate's valence edge.", "work_of_separation_J_per_m2": "The energy to part the interface into two relaxed slabs, with the film still strained.", "shortest_distance_across_A": "The shortest distance between an atom of the substrate and one of the film.", "interface_dipole_eV": "How far joining raises the film's levels against the substrate's, from where a common vacuum level puts them."}, "search": ["the learned potential PET-MAD, with D3's dispersion, relaxed 48 placings of 6 pairs of endings, and has a work of separation of 3.05 J/m² for this one", "AlInN₂ ends, before relaxing and in one cell of its face, in In₂N₂, Al₂N₂ at 1.6 Å", "Sc₅Ge₃ ends, before relaxing and in one cell of its face, in Sc₂, Sc₂ at 0.6 Å, Ge₂ at 1.0 Å, Ge₂ at 2.5 Å", "AlInN₂'s indices are on its ordered cell's axes, and its (100) is the (11-20) face of its parent wurtzite"], "other_endings": ["in the same DFT with Sc₅Ge₃ ending in Ge₂, Sc₂ at 0.4 Å, Sc₂ at 1.0 Å, Sc₂Ge₂ at 2.7 Å, which ranks 0.78 J/m² behind: electron barrier 0.57 eV, hole barrier 1.94 eV, dipole +0.82 eV and work of separation 2.27 J/m², with a bare work function of 4.59 eV for Sc₅Ge₃ and Ge–N nearest across (its joined cell's furthest atom, of Sc, moved 1.21 Å; less sure, for a rearranged joined cell)", "in the same DFT with AlInN₂ ending in Al₂N₂, In₂N₂ at 1.6 Å, which ranks 0.80 J/m² behind: electron barrier −0.05 eV, hole barrier 2.56 eV, dipole −1.05 eV and work of separation 2.30 J/m², with a bare ionisation energy of 6.79 eV for AlInN₂ and Sc–N nearest across (its joined cell's furthest atom, of Sc, moved 0.68 Å; less sure, for charge in r²SCAN's own bands and a negative barrier)"], "bonding": "shortest distance across 2.01 Å (Sc–N, the film's atom first); contacts within 1.17 times their covalent radii and 0.7 Å of both atoms' shortest: Sc–N 6.5 per nm² at 2.01–2.04 Å, Sc–In 2.2 per nm² at 2.87 Å, Ge–In 4.3 per nm² at 2.97–3.01 Å", "structure": {"cell_A": [[0.0, 5.762, 0.0], [-16.105, 0.0, 0.0], [0.0, 0.0, 46.08]], "symbols": "Al Al N N In In N N Al Al N N In In N N Al Al N N In In N N Al Al N N In In N N Al Al N N In In N N Al Al N N In In N N Al Al N N In In N N Al Al N N In In N N Al Al N N In In N N Al Al N N In In N N Al Al N N In In N N Al Al N N In In N N Al Al N N In In N N Al Al N N In In N N Al Al N N In In N N Al Al N N In In N N Al Al N N In In N N Al Al N N In In N N Sc Sc Ge Ge Sc Sc Sc Sc Ge Ge Ge Ge Sc Sc Sc Sc Sc Sc Ge Ge Sc Sc Sc Sc Ge Ge Ge Ge Sc Sc Sc Sc Sc Sc Ge Ge Sc Sc Sc Sc Ge Ge Ge Ge Sc Sc Sc Sc Sc Sc Ge Ge Sc Sc Sc Sc Ge Ge Ge Ge Sc Sc Sc Sc", "substrate_atoms": 144, "positions_from_the_learned_potential_A": [[-7.98, 3.59, 7.35], [-10.66, 2.18, 7.35], [-6.23, 3.67, 7.03], [-8.91, 2.1, 7.04], [-10.76, 4.79, 8.62], [-8.08, 0.98, 8.62], [-8.59, 4.67, 8.74], [-5.9, 1.09, 8.74], [-8.04, 3.79, 10.38], [-10.72, 1.97, 10.38], [-6.15, 3.68, 10.33], [-8.83, 2.08, 10.33], [-10.73, 4.75, 11.99], [-8.05, 1.01, 11.99], [-8.55, 4.67, 11.99], [-5.87, 1.09, 11.99], [-8.04, 3.81, 13.64], [-10.73, 1.96, 13.64], [-6.16, 3.65, 13.64], [-8.85, 2.11, 13.64], [-10.73, 4.75, 15.28], [-8.05, 1.01, 15.28], [-8.55, 4.67, 15.28], [-5.87, 1.09, 15.28], [-8.04, 3.81, 16.92], [-10.73, 1.96, 16.92], [-6.16, 3.65, 16.92], [-8.85, 2.11, 16.92], [-10.73, 4.75, 18.57], [-8.05, 1.01, 18.57], [-8.55, 4.67, 18.57], [-5.87, 1.09, 18.57], [-8.04, 3.81, 20.21], [-10.73, 1.96, 20.21], [-6.16, 3.65, 20.21], [-8.85, 2.11, 20.21], [-10.74, 4.81, 21.81], [-8.06, 1.07, 21.87], [-8.57, 4.74, 21.81], [-5.89, 1.1, 21.85], [-8.08, 3.97, 23.46], [-10.75, 2.06, 23.43], [-6.21, 3.67, 23.54], [-8.87, 2.27, 23.5], [-10.92, 4.94, 25.17], [-8.02, 1.38, 25.18], [-8.67, 4.97, 25.02], [-5.84, 1.1, 25.09], [-2.61, 3.59, 7.35], [-5.29, 2.18, 7.35], [-0.86, 3.67, 7.03], [-3.54, 2.1, 7.04], [-5.39, 4.79, 8.62], [-2.71, 0.98, 8.62], [-3.22, 4.67, 8.74], [-0.54, 1.09, 8.74], [-2.67, 3.79, 10.38], [-5.35, 1.97, 10.38], [-0.78, 3.68, 10.33], [-3.47, 2.08, 10.33], [-5.36, 4.75, 11.99], [-2.68, 1.01, 11.99], [-3.18, 4.67, 11.99], [-0.5, 1.09, 11.99], [-2.67, 3.81, 13.64], [-5.36, 1.96, 13.64], [-0.8, 3.65, 13.64], [-3.48, 2.11, 13.64], [-5.36, 4.75, 15.28], [-2.68, 1.01, 15.28], [-3.18, 4.67, 15.28], [-0.5, 1.09, 15.28], [-2.67, 3.81, 16.92], [-5.36, 1.96, 16.92], [-0.8, 3.65, 16.92], [-3.48, 2.11, 16.92], [-5.36, 4.75, 18.57], [-2.68, 1.01, 18.57], [-3.18, 4.67, 18.57], [-0.5, 1.09, 18.57], [-2.67, 3.81, 20.21], [-5.36, 1.96, 20.21], [-0.8, 3.65, 20.21], [-3.48, 2.11, 20.21], [-5.39, 4.76, 21.87], [-2.69, 0.95, 21.81], [-3.2, 4.62, 21.85], [-0.51, 1.02, 21.81], [-2.7, 3.7, 23.43], [-5.38, 1.95, 23.46], [-0.82, 3.5, 23.5], [-3.49, 1.99, 23.5], [-5.52, 4.58, 25.34], [-2.87, 0.82, 25.17], [-3.26, 4.49, 25.02], [-0.61, 0.78, 25.01], [-13.35, 3.59, 7.35], [-16.03, 2.18, 7.35], [-11.6, 3.67, 7.03], [-14.28, 2.1, 7.04], [-0.03, 4.79, 8.62], [-13.45, 0.98, 8.62], [-13.96, 4.67, 8.74], [-11.27, 1.09, 8.74], [-13.4, 3.79, 10.38], [-16.09, 1.97, 10.38], [-11.52, 3.68, 10.33], [-14.2, 2.08, 10.33], [-16.1, 4.75, 11.99], [-13.42, 1.01, 11.99], [-13.92, 4.67, 11.99], [-11.24, 1.09, 11.99], [-13.41, 3.81, 13.64], [-16.09, 1.96, 13.64], [-11.53, 3.65, 13.64], [-14.22, 2.11, 13.64], [-16.1, 4.75, 15.28], [-13.42, 1.01, 15.28], [-13.92, 4.67, 15.28], [-11.24, 1.09, 15.28], [-13.41, 3.81, 16.92], [-16.09, 1.96, 16.92], [-11.53, 3.65, 16.92], [-14.22, 2.11, 16.92], [-16.1, 4.75, 18.57], [-13.42, 1.01, 18.57], [-13.92, 4.67, 18.57], [-11.24, 1.09, 18.57], [-13.41, 3.81, 20.21], [-16.09, 1.96, 20.21], [-11.53, 3.65, 20.21], [-14.22, 2.11, 20.21], [-0.01, 4.69, 21.87], [-13.44, 1.0, 21.87], [-13.94, 4.66, 21.85], [-11.26, 1.14, 21.85], [-13.43, 3.8, 23.46], [-0.03, 1.79, 23.46], [-11.54, 3.77, 23.5], [-14.26, 2.08, 23.54], [-16.07, 4.38, 25.18], [-13.58, 1.18, 25.34], [-13.89, 4.66, 25.09], [-11.31, 1.27, 25.03], [-7.47, 2.88, 39.05], [-3.96, 0.01, 39.04], [-4.74, 2.88, 38.92], [-6.69, 5.76, 38.92], [-2.67, 2.88, 37.37], [-8.75, 0.0, 37.37], [-5.72, 4.32, 36.71], [-5.72, 1.44, 36.71], [-3.24, 0.0, 36.41], [-8.19, 2.88, 36.42], [-4.13, 2.88, 34.84], [-7.3, 0.0, 34.84], [-1.69, 4.32, 34.47], [-1.69, 1.44, 34.48], [-4.75, 0.0, 33.86], [-6.68, 2.88, 33.86], [-3.76, 2.89, 32.2], [-7.67, 5.76, 32.19], [-8.85, 2.88, 32.19], [-2.58, 0.01, 32.19], [-6.7, 2.75, 30.58], [-4.74, 0.1, 30.6], [-9.63, 4.22, 29.94], [-9.85, 1.34, 29.88], [-7.34, 0.09, 29.53], [-4.07, 2.74, 29.5], [-8.2, 2.5, 27.89], [-3.24, 0.24, 28.07], [-5.74, 4.26, 28.21], [-5.67, 1.39, 27.11], [-8.58, 5.07, 27.03], [-2.94, 3.52, 26.79], [-15.52, 2.88, 39.05], [-12.01, 0.01, 39.04], [-12.79, 2.88, 38.92], [-14.74, 5.76, 38.92], [-10.72, 2.88, 37.37], [-0.7, 0.0, 37.37], [-13.77, 4.32, 36.71], [-13.77, 1.44, 36.71], [-11.29, 0.0, 36.41], [-0.14, 2.88, 36.42], [-12.18, 2.88, 34.84], [-15.35, 0.0, 34.84], [-9.74, 4.32, 34.47], [-9.74, 1.44, 34.48], [-12.8, 0.0, 33.86], [-14.74, 2.88, 33.86], [-11.81, 2.89, 32.2], [-15.72, 5.76, 32.19], [-0.8, 2.88, 32.19], [-10.63, 0.01, 32.19], [-14.76, 3.02, 30.58], [-12.8, 5.66, 30.61], [-1.8, 4.43, 29.88], [-1.59, 1.55, 29.93], [-15.39, 5.68, 29.52], [-12.12, 3.03, 29.5], [-0.15, 3.26, 27.89], [-11.3, 5.52, 28.08], [-13.72, 4.38, 27.12], [-13.78, 1.5, 28.22], [-0.51, 0.7, 27.03], [-10.99, 2.24, 26.78]], "relaxed_positions_A": [[-7.98, 3.59, 7.35], [-10.66, 2.18, 7.35], [-6.23, 3.67, 7.03], [-8.91, 2.1, 7.04], [-10.76, 4.79, 8.62], [-8.08, 0.98, 8.62], [-8.59, 4.67, 8.74], [-5.9, 1.09, 8.74], [-8.04, 3.79, 10.38], [-10.72, 1.97, 10.38], [-6.15, 3.68, 10.33], [-8.83, 2.08, 10.33], [-10.73, 4.75, 11.99], [-8.05, 1.01, 11.99], [-8.55, 4.67, 11.99], [-5.87, 1.09, 11.99], [-8.04, 3.81, 13.64], [-10.73, 1.96, 13.64], [-6.16, 3.65, 13.64], [-8.85, 2.11, 13.64], [-10.73, 4.75, 15.28], [-8.05, 1.01, 15.28], [-8.55, 4.67, 15.28], [-5.87, 1.09, 15.28], [-8.04, 3.81, 16.92], [-10.73, 1.96, 16.92], [-6.16, 3.65, 16.92], [-8.85, 2.11, 16.92], [-10.73, 4.75, 18.57], [-8.05, 1.01, 18.57], [-8.55, 4.67, 18.57], [-5.87, 1.09, 18.57], [-8.04, 3.81, 20.21], [-10.73, 1.96, 20.21], [-6.16, 3.65, 20.21], [-8.85, 2.11, 20.21], [-10.74, 4.8, 21.84], [-8.06, 1.08, 21.89], [-8.56, 4.74, 21.8], [-5.88, 1.1, 21.84], [-8.08, 3.97, 23.47], [-10.76, 2.06, 23.45], [-6.21, 3.68, 23.55], [-8.87, 2.27, 23.5], [-10.94, 4.9, 25.21], [-8.04, 1.38, 25.19], [-8.67, 4.97, 25.02], [-5.85, 1.1, 25.08], [-2.61, 3.59, 7.35], [-5.29, 2.18, 7.35], [-0.86, 3.67, 7.03], [-3.54, 2.1, 7.04], [-5.39, 4.79, 8.62], [-2.71, 0.98, 8.62], [-3.22, 4.67, 8.74], [-0.54, 1.09, 8.74], [-2.67, 3.79, 10.38], [-5.35, 1.97, 10.38], [-0.78, 3.68, 10.33], [-3.47, 2.08, 10.33], [-5.36, 4.75, 11.99], [-2.68, 1.01, 11.99], [-3.18, 4.67, 11.99], [-0.5, 1.09, 11.99], [-2.67, 3.81, 13.64], [-5.36, 1.96, 13.64], [-0.8, 3.65, 13.64], [-3.48, 2.11, 13.64], [-5.36, 4.75, 15.28], [-2.68, 1.01, 15.28], [-3.18, 4.67, 15.28], [-0.5, 1.09, 15.28], [-2.67, 3.81, 16.92], [-5.36, 1.96, 16.92], [-0.8, 3.65, 16.92], [-3.48, 2.11, 16.92], [-5.36, 4.75, 18.57], [-2.68, 1.01, 18.57], [-3.18, 4.67, 18.57], [-0.5, 1.09, 18.57], [-2.67, 3.81, 20.21], [-5.36, 1.96, 20.21], [-0.8, 3.65, 20.21], [-3.48, 2.11, 20.21], [-5.39, 4.76, 21.89], [-2.69, 0.96, 21.84], [-3.2, 4.62, 21.85], [-0.51, 1.02, 21.81], [-2.7, 3.71, 23.45], [-5.38, 1.97, 23.47], [-0.82, 3.5, 23.5], [-3.49, 2.01, 23.5], [-5.54, 4.58, 25.37], [-2.88, 0.86, 25.21], [-3.25, 4.51, 25.04], [-0.62, 0.79, 25.02], [-13.35, 3.59, 7.35], [-16.03, 2.18, 7.35], [-11.6, 3.67, 7.03], [-14.28, 2.1, 7.04], [-0.03, 4.79, 8.62], [-13.45, 0.98, 8.62], [-13.96, 4.67, 8.74], [-11.27, 1.09, 8.74], [-13.4, 3.79, 10.38], [-16.09, 1.97, 10.38], [-11.52, 3.68, 10.33], [-14.2, 2.08, 10.33], [-16.1, 4.75, 11.99], [-13.42, 1.01, 11.99], [-13.92, 4.67, 11.99], [-11.24, 1.09, 11.99], [-13.41, 3.81, 13.64], [-16.09, 1.96, 13.64], [-11.53, 3.65, 13.64], [-14.22, 2.11, 13.64], [-16.1, 4.75, 15.28], [-13.42, 1.01, 15.28], [-13.92, 4.67, 15.28], [-11.24, 1.09, 15.28], [-13.41, 3.81, 16.92], [-16.09, 1.96, 16.92], [-11.53, 3.65, 16.92], [-14.22, 2.11, 16.92], [-16.1, 4.75, 18.57], [-13.42, 1.01, 18.57], [-13.92, 4.67, 18.57], [-11.24, 1.09, 18.57], [-13.41, 3.81, 20.21], [-16.09, 1.96, 20.21], [-11.53, 3.65, 20.21], [-14.22, 2.11, 20.21], [-0.0, 4.69, 21.89], [-13.44, 1.0, 21.89], [-13.94, 4.66, 21.84], [-11.25, 1.14, 21.85], [-13.43, 3.8, 23.47], [-0.03, 1.79, 23.47], [-11.55, 3.76, 23.5], [-14.26, 2.08, 23.55], [-16.09, 4.38, 25.19], [-13.59, 1.19, 25.37], [-13.9, 4.66, 25.08], [-11.3, 1.25, 25.04], [-7.47, 2.88, 39.1], [-3.96, 0.01, 39.09], [-4.74, 2.88, 38.97], [-6.69, 5.76, 38.97], [-2.67, 2.88, 37.42], [-8.75, -0.0, 37.42], [-5.71, 4.32, 36.76], [-5.71, 1.44, 36.76], [-3.23, -0.0, 36.46], [-8.19, 2.88, 36.47], [-4.13, 2.88, 34.89], [-7.3, 0.0, 34.89], [-1.68, 4.32, 34.52], [-1.69, 1.44, 34.53], [-4.74, 0.0, 33.91], [-6.68, 2.88, 33.91], [-3.76, 2.89, 32.24], [-7.66, 5.76, 32.24], [-8.85, 2.88, 32.24], [-2.57, 0.01, 32.24], [-6.7, 2.75, 30.6], [-4.74, 0.1, 30.63], [-9.63, 4.23, 29.99], [-9.88, 1.34, 29.9], [-7.34, 0.1, 29.54], [-4.07, 2.71, 29.5], [-8.23, 2.51, 27.93], [-3.25, 0.25, 28.13], [-5.74, 4.26, 28.22], [-5.68, 1.38, 27.09], [-8.62, 5.08, 27.03], [-2.93, 3.55, 26.79], [-15.52, 2.88, 39.1], [-12.01, 0.01, 39.09], [-12.79, 2.88, 38.97], [-14.74, 5.76, 38.97], [-10.72, 2.88, 37.42], [-0.7, -0.0, 37.42], [-13.77, 4.32, 36.76], [-13.77, 1.44, 36.76], [-11.28, -0.0, 36.46], [-0.14, 2.88, 36.47], [-12.18, 2.88, 34.89], [-15.35, 0.0, 34.89], [-9.74, 4.32, 34.52], [-9.74, 1.44, 34.53], [-12.8, 0.0, 33.91], [-14.73, 2.88, 33.91], [-11.81, 2.89, 32.24], [-15.72, 5.76, 32.24], [-0.8, 2.88, 32.24], [-10.63, 0.01, 32.24], [-14.75, 3.02, 30.6], [-12.8, 5.67, 30.63], [-1.82, 4.42, 29.9], [-1.58, 1.54, 29.99], [-15.39, 5.66, 29.54], [-12.12, 3.06, 29.5], [-0.18, 3.25, 27.93], [-11.31, 5.52, 28.13], [-13.73, 4.38, 27.09], [-13.79, 1.5, 28.22], [-0.56, 0.69, 27.03], [-10.98, 2.22, 26.79]], "largest_force_eV_per_A": 0.044}, "run_times": ["structure search with the learned potential PET-MAD and D3 (208 atoms): 900 s on 16 vCPUs (AMD EPYC).", "r²SCAN+rVV10 potentials and edges of a bulk crystal in our DFT code (8 atoms): 5 s on 16 vCPUs (AMD EPYC).", "HSE06 band edges of a bulk crystal in our DFT code (8 atoms): 9 s on 16 vCPUs (AMD EPYC).", "r²SCAN+rVV10 relaxation of a slab in our DFT code, 7 runs (64 to 208 atoms): 82 to 894 s each on 16 vCPUs (AMD EPYC).", "r²SCAN+rVV10 single point of a slab in our DFT code, 3 runs (208 atoms): 182 to 370 s each on 60 vCPUs (AMD EPYC, Intel Xeon).", "r²SCAN+rVV10 single point of a slab in our DFT code, 4 runs (64 to 144 atoms): 48 to 103 s each on 16 vCPUs (AMD EPYC, Intel Xeon)."]}